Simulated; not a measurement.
{"formula": "Ca2AgIn7", "space_group": "P-4m2", "property": "orbital make-up of the electronic states", "method": {"name": "r²SCAN, with Löwdin's projections of the states", "program": "our DFT code", "known_error": "In our tests on 61 crystals, our DFT code and VASP agreed within 0.05 eV on a centre and 1 point on a share nine times in ten, but another choice of orbitals often changes a share by 10 to 60% of itself, and typically moves a centre by 0.1 eV, or by 0.3 for an early metal's d and 0.7 for a metal's p."}, "notes": ["Our DFT code projects the states on free atoms' orbitals, made orthogonal by Löwdin's method, and our own script averages over energy, so counts and shares are approximate.", "A shell's centre is the mean energy of the middle 80% of its filled states, over all its element's atoms, and its marks are the means around their 10% and 90% points. Its count includes its share of the bonds, so a formally empty shell has one too.", "Energies are from the Fermi level, and states are counted down to −12 eV, or −17 for In 5s and In 5p. A shell may have gaps between its marks, so its centre is a mean and needn't be a level. Weight in a distant band can pull a mark far out, and the centre too.", "Densities of states are of both spins, and are converged to about 5%, except beside narrow peaks and in dips. Those at the Fermi level are averaged over about 0.1 eV, so beside a steep edge they take in its tail.", "The rest of the states lies in shells that aren't named, such as most elements' outer s, or in no orbital, as between the atoms. Most metals' empty p shells aren't projected on, so their neighbours' counts and shares take in part of that weight.", "The empty d shell of Ca is projected on for the shares, and not for the counts.", "The d shell of Ca is wide enough to take in part of the neighbours' states, so its weight at the Fermi level can be too high.", "These states are calculated without spin–orbit coupling, which would split In 5p."], "structure": {"cell": {"a": 4.626, "c": 12.499}, "sites": [["Ca", "2g", 0, 0.5, 0.2305], ["Ag", "1a", 0, 0, 0], ["In", "1b", 0.5, 0.5, 0], ["In", "1c", 0.5, 0.5, 0.5], ["In", "1d", 0, 0, 0.5], ["In", "2g", 0, 0.5, 0.6456], ["In", "2g", 0, 0.5, 0.8661]], "relaxed_in": "r²SCAN", "starting_structure": "a guess, made by putting other elements into another crystal's structure, and relaxing or resizing it with learned potentials"}, "values": {"filled_shells": {"Ag 4d": {"electrons_per_atom": 9.8, "centre_eV": -5.09, "lower_mark_eV": -5.7, "upper_mark_eV": -4.3}, "In 5s": {"electrons_per_atom": 1.1, "centre_eV": -6.08, "lower_mark_eV": -8.9, "upper_mark_eV": -2.1}, "In 5p": {"electrons_per_atom": 2.4, "centre_eV": -3.08, "lower_mark_eV": -7.3, "upper_mark_eV": -0.7}}, "states_at_the_fermi_level_per_eV_per_atom": 0.2, "mean_states_per_eV_per_atom_in_ranges_from_the_fermi_level": {"−1.5 to 0 eV": 0.38, "−0.3 to 0 eV": 0.22, "0 to 0.3 eV": 0.24, "0 to 1.5 eV": 0.45}, "shares_at_the_fermi_level_percent": {"In 5p": 60, "Ca 3d": 18, "In 5s": 14, "Ag 4d": 2, "the rest": 6}, "states_at_the_fermi_level_per_eV_per_atom_of_its_element": {"Ca 3d": 0.18, "Ag 4d": 0.036, "In 5s": 0.041, "In 5p": 0.18}}, "ground_state": {"method": "r²SCAN", "program": "our DFT code", "energy_above_hull_meV_per_atom": 64, "magnetic_order": "none"}, "notes_on_the_results": {"notes": ["Within 1.5 eV of the Fermi level the density of states, per eV and atom and averaged over about 0.1 eV, is highest (0.64) at +1.35 eV. Within 1.5 eV of the Fermi level it is lowest (0.20) at the Fermi level."]}, "run_times": {"this_property": ["Our DFT code, r²SCAN single point with density of states, 2 runs (10 atoms, 192 k-points, 1,176-point k-mesh for the density of states): 56 to 61 s each on 16 vCPUs (Intel Xeon).", "Of these, the runs added for the analysis of the shells (methods run: r²SCAN) used 15 vCPU-minutes.", "Of these, the runs added for the analysis of the Fermi level (methods run: r²SCAN) used 16 vCPU-minutes.", "A calculation may also rest on runs that weren't added for it."]}}